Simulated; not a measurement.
{"title": "N dissolved in TaSi₂, between its sites and at its vacancies", "series": ["Light impurities in TaSi₂, at Si vacancies", "Light impurities in TaSi₂, at Ta vacancies", "Light impurities in TaSi₂, between the sites", "N in silicides, at vacancies", "N in silicides, between the sites"], "method": "Plane-wave PAW DFT in VASP 6.6.1, in a neutral periodic cell of the ideal crystal, of fixed size, with no spin–orbit coupling. The supercells have no spin, though PBEsol tested the guest's main structures for a moment. The learned potentials PET-OMat-S 1.0 and PET-MAD-S 1.6 proposed structures and shaped the optimiser's steps, and give none of the values. r²SCAN relaxed them with quicker settings: a coarse 2×2×2 k-mesh, a smearing of 0.2 eV, a cutoff of 400 eV, and softer PAW datasets, some with fewer semicore shells. Those also gave the guest's force constants, by central differences with the host held still. Its final energies are single points at 500 eV, with the recommended or harder datasets, on a 5×4×4 mesh in the coarse mesh's density (Harris's energy), extrapolated from a smearing of 0.1 eV to none. For those each structure was given any symmetry that it had within 0.1 Å, and stretched to those datasets' lattice, which was relaxed at 800 eV. r²SCAN+rVV10, PBEsol and RPBE gave single points at those structures on the coarse mesh, stretched to each one's own lattice (for r²SCAN+rVV10 only to first order, by the pressure), and take r²SCAN's correction for the mesh and its force constants. Each relaxed its own gases and elements.", "search": "Each potential relaxed the guest from starts all over the crystal and within 2.8 Å of each vacancy, and shook the lowest forms. Forms with a neighbour of another element in the vacancy, and the guest at that neighbour's site, were also sought. r²SCAN screened the unlike low ones by single points, and relaxed the likeliest. A lower form can be missed, and the guest meets no other defect or guest. Twenty random cases were searched again, harder and from another seed but with the same potentials. They gave no lower interstitial, and one trap that was 0.04 eV lower. ", "definitions": "A solution energy is that of putting one guest atom in the crystal, in the lowest form found, and is positive where that costs energy. It's static unless it has the zero-point energies, of the guest and the gas alone. At a vacancy the guest may take the empty site or lie beside it, and the removed atom joins its own pure element (diamond-cubic Si; body-centred cubic Ta), so those energies are lower in a crystal that is poor in that element, and the sites are not for one equilibrium. A binding energy is that gained when an interstitial guest meets a vacancy that is already there. A solubility is the guests per host atom in equilibrium with 1 bar of each named gas, for an ideal gas and guests that don't meet. Above about −2 it only says how far the guest's activity must fall for the solution to be dilute, and any compound that the guest forms with the host would cap it. Values at a temperature count the guest's own harmonic vibrations and its equivalent places, but not the host's vibrations, expansion, melting or changes of phase, which can be worth a decade or two. A relaxation volume is the defect's swelling of the crystal at a fixed shape: the rise in the cell's pressure times its volume, over the bulk modulus for an even scaling of the perfect crystal. A free crystal's can differ much where the crystal is anisotropic or its atoms shift under pressure, and a small one even in sign. The strain energy is roughly what the even swelling would release, and hasn't been taken off.", "known_errors": "We found no sound measurement for this sort of guest and host, so these values are unchecked. In tests, a still finer mesh moved solution and binding energies by up to 0.07 eV (6%) in eight cases, harder datasets at 600 eV by up to 0.04 eV (1%) in six, and a self-consistent density moved five solution energies by up to 0.03 eV (1%). Seventeen metals' vacancies were within 3% of a second program's. The fine mesh's own correction can be 0.6 eV (20 to 60%), so the other methods, which borrow it, aren't wholly independent. The cell's size wasn't tested. Relaxation volumes come from the coarse mesh, and were up to 12% off for five interstitials, and probably about 20% for copper's vacancy, though one doubtful test gave 50%.", "host": {"name": "TaSi₂", "structure": "CrSi₂ type", "space_group": "P6_222 (180)", "r²SCAN lattice constants, Å": [4.782, 4.781, 6.559], "r²SCAN bulk modulus, under a uniform stretch with no relaxation, GPa": 198, "supercell": "162 sites, about 13 Å or more from their images", "formation energy, eV per atom": {"r²SCAN": -0.45, "r²SCAN+rVV10": -0.48, "PBEsol": -0.58, "RPBE": -0.45}, "r²SCAN mean Bader charges, e": {"Ta": 0.93, "Si": -0.47}}, "forms": {"as an interstitial": {"solution energy, eV": {"from N₂ gas": {"static": {"r²SCAN": 1.77, "r²SCAN+rVV10": 1.68, "PBEsol": 1.64, "RPBE": 2.15}, "with zero-point energies": {"r²SCAN": 1.81, "r²SCAN+rVV10": 1.72, "PBEsol": 1.68, "RPBE": 2.19}}, "from NH₃, leaving H₂": {"static": {"r²SCAN": 2.76, "r²SCAN+rVV10": 2.67, "PBEsol": 2.87, "RPBE": 2.97}, "with zero-point energies": {"r²SCAN": 2.36, "r²SCAN+rVV10": 2.27, "PBEsol": 2.48, "RPBE": 2.58}}}, "agreement": "r²SCAN, r²SCAN+rVV10, PBEsol and RPBE put the static solution energy from N₂ gas from 1.64 to 2.15 eV, a spread of 29% of r²SCAN's value.", "log₁₀ of the solubility in this form": {"under N₂": {"100 °C": {"r²SCAN": -28.9, "r²SCAN+rVV10": -27.6, "PBEsol": -27.1, "RPBE": -34.1}, "400 °C": {"r²SCAN": -18.1, "r²SCAN+rVV10": -17.4, "PBEsol": -17.2, "RPBE": -21.0}, "800 °C": {"r²SCAN": -13.1, "r²SCAN+rVV10": -12.7, "PBEsol": -12.5, "RPBE": -14.9}}, "under NH₃ and H₂": {"100 °C": {"r²SCAN": -32.1, "r²SCAN+rVV10": -30.9, "PBEsol": -33.7, "RPBE": -35.1}, "400 °C": {"r²SCAN": -17.4, "r²SCAN+rVV10": -16.7, "PBEsol": -18.2, "RPBE": -19.0}, "800 °C": {"r²SCAN": -10.3, "r²SCAN+rVV10": -9.9, "PBEsol": -10.9, "RPBE": -11.4}}}, "r²SCAN's lowest form": {"form": "The guest lies 1.47 Å from the nearest site, which is one of Si.", "guest's nearest atoms' distances, Å": {"Si": [1.72, 1.72], "Ta": [2.03]}, "guest's Bader charge, e": -2.17, "guest's Bader volume, Å³": 10.9, "quanta of the guest's vibrations, meV": [44, 90, 100], "relaxation volume, Å³": 10.2, "strain energy of the fixed cell, eV": 0.03, "atoms around the guest (x y z from it, Å)": "Si -0.20 -1.60 0.60; Si 0.20 1.60 0.60; Ta 0.00 0.00 -2.03; Ta -2.33 -0.01 0.41; Ta 2.33 0.01 0.41; Si -1.24 -0.75 2.66; Si 1.24 0.75 2.66; Si 0.08 2.72 -1.81; Si -0.08 -2.72 -1.81; Si -2.32 -1.43 -1.82; Si 2.32 1.43 -1.82; Si 2.45 -1.42 -1.81; Si -2.45 1.42 -1.81"}}, "at the Si vacancy": {"lone vacancy's formation energy, eV": {"r²SCAN": 1.94, "r²SCAN+rVV10": 2.07, "PBEsol": 2.31, "RPBE": 1.82}, "solution energy, with the making of the vacancy, eV": {"from N₂ gas": {"static": {"r²SCAN": 2.54, "r²SCAN+rVV10": 2.52, "PBEsol": 2.62, "RPBE": 2.79}, "with zero-point energies": {"r²SCAN": 2.55, "r²SCAN+rVV10": 2.54, "PBEsol": 2.64, "RPBE": 2.81}}, "from NH₃, leaving H₂": {"static": {"r²SCAN": 3.53, "r²SCAN+rVV10": 3.52, "PBEsol": 3.85, "RPBE": 3.61}, "with zero-point energies": {"r²SCAN": 3.1, "r²SCAN+rVV10": 3.1, "PBEsol": 3.44, "RPBE": 3.2}}}, "binding energy, eV": {"static": {"r²SCAN": 1.18, "r²SCAN+rVV10": 1.23, "PBEsol": 1.33, "RPBE": 1.18}, "with zero-point energies": {"r²SCAN": 1.2, "r²SCAN+rVV10": 1.25, "PBEsol": 1.35, "RPBE": 1.2}}, "agreement": "r²SCAN, r²SCAN+rVV10, PBEsol and RPBE put the static binding energy from 1.18 to 1.33 eV, a spread of 13% of r²SCAN's value.", "log₁₀ of the vacancies per host atom that would trap half of the guests": {"100 °C": {"r²SCAN": -16.7, "r²SCAN+rVV10": -17.4, "PBEsol": -18.8, "RPBE": -16.8}, "400 °C": {"r²SCAN": -9.6, "r²SCAN+rVV10": -9.9, "PBEsol": -10.7, "RPBE": -9.6}, "800 °C": {"r²SCAN": -6.2, "r²SCAN+rVV10": -6.5, "PBEsol": -7.0, "RPBE": -6.3}}, "in r²SCAN": {"form": "The guest lies 1.27 Å from the nearest site, which is one of Si. Site with no atom of its own within 0.7 Å: Si (1.3 Å from the guest).", "guest's nearest atoms' distances, Å": {"Si": [1.76], "Ta": [1.99, 2.25]}, "guest's Bader charge, e": -1.77, "guest's Bader volume, Å³": 11.8, "quanta of the guest's vibrations, meV": [46, 64, 80], "relaxation volume, Å³": 2.5, "strain energy of the fixed cell, eV": 0.0, "atoms around the guest (x y z from it, Å)": "Si 0.15 1.71 0.41; Ta 0.02 0.15 -1.99; Ta -2.23 0.17 0.27; Ta 2.28 0.14 0.28; Si -1.15 -0.61 2.50; Si 1.24 0.91 2.53; Si -0.03 -2.56 -1.89; Si -2.29 -1.27 -1.92; Ta 1.23 -1.91 2.50; Si 2.46 -1.27 -1.93; Si -2.22 -2.54 0.24; Si 2.36 1.57 -1.93; Si 2.33 -2.55 0.24; Si -2.41 1.57 -1.93; Si 0.08 2.89 -1.93"}}, "at the Ta vacancy": {"lone vacancy's formation energy, eV": {"r²SCAN": 3.37, "r²SCAN+rVV10": 3.46, "PBEsol": 3.29, "RPBE": 3.0}, "solution energy, with the making of the vacancy, eV": {"from N₂ gas": {"static": {"r²SCAN": 4.16, "r²SCAN+rVV10": 4.11, "PBEsol": 3.92, "RPBE": 4.2}, "with zero-point energies": {"r²SCAN": 4.18, "r²SCAN+rVV10": 4.13, "PBEsol": 3.94, "RPBE": 4.22}}, "from NH₃, leaving H₂": {"static": {"r²SCAN": 5.15, "r²SCAN+rVV10": 5.11, "PBEsol": 5.15, "RPBE": 5.02}, "with zero-point energies": {"r²SCAN": 4.73, "r²SCAN+rVV10": 4.68, "PBEsol": 4.73, "RPBE": 4.61}}}, "binding energy, eV": {"static": {"r²SCAN": 0.98, "r²SCAN+rVV10": 1.02, "PBEsol": 1.0, "RPBE": 0.96}, "with zero-point energies": {"r²SCAN": 1.0, "r²SCAN+rVV10": 1.05, "PBEsol": 1.03, "RPBE": 0.98}}, "agreement": "r²SCAN, r²SCAN+rVV10, PBEsol and RPBE put the static binding energy from 0.96 to 1.02 eV, a spread of 6% of r²SCAN's value.", "log₁₀ of the vacancies per host atom that would trap half of the guests": {"100 °C": {"r²SCAN": -14.1, "r²SCAN+rVV10": -14.6, "PBEsol": -14.4, "RPBE": -13.8}, "400 °C": {"r²SCAN": -8.1, "r²SCAN+rVV10": -8.4, "PBEsol": -8.3, "RPBE": -7.9}, "800 °C": {"r²SCAN": -5.3, "r²SCAN+rVV10": -5.5, "PBEsol": -5.4, "RPBE": -5.2}}, "in r²SCAN": {"form": "The guest lies 1.29 Å from the nearest site, which is one of Ta. Site with no atom of its own within 0.7 Å: Ta (1.3 Å from the guest).", "guest's nearest atoms' distances, Å": {"Si": [1.82, 1.82, 1.95, 1.95]}, "guest's Bader charge, e": -2.33, "guest's Bader volume, Å³": 12.9, "quanta of the guest's vibrations, meV": [53, 64, 71], "relaxation volume, Å³": -0.7, "strain energy of the fixed cell, eV": 0.0, "atoms around the guest (x y z from it, Å)": "Si 1.19 1.37 -0.11; Si 1.19 -1.37 0.11; Si -0.30 0.52 1.85; Si -0.30 -0.52 -1.85; Si -1.32 2.84 -0.02; Si -1.32 -2.84 0.02; Ta -0.09 2.15 -2.28; Ta -0.09 -2.15 2.28; Si 2.22 0.63 -2.20; Si 2.22 -0.63 2.20; Si -2.42 0.67 -2.13; Si -2.42 -0.67 2.13"}}}, "run_times": ["a perfect crystal, relaxed in r²SCAN in VASP, 4 runs (1 to 9 atoms): 60 to 698 s each on 32 vCPUs (AMD EPYC, Intel Xeon).", "a perfect crystal, relaxed in PBEsol in VASP, 3 runs (1 to 9 atoms): 35 to 310 s each on 32 vCPUs (AMD EPYC, Intel Xeon).", "a perfect crystal, relaxed in RPBE in VASP, 3 runs (1 to 9 atoms): 33 to 345 s each on 32 vCPUs (AMD EPYC, Intel Xeon).", "a perfect crystal, relaxed in r²SCAN+rVV10 in VASP, 3 runs (1 to 9 atoms): 73 to 308 s each on 32 vCPUs (AMD EPYC, Intel Xeon).", "a reference gas, relaxed in r²SCAN in VASP, with its vibrations, 3 runs (2 to 4 atoms): 197 to 542 s each on 16 vCPUs (AMD EPYC).", "a reference gas, relaxed in PBEsol in VASP, with its vibrations, 3 runs (2 to 4 atoms): 131 to 211 s each on 16 vCPUs (AMD EPYC).", "a reference gas, relaxed in RPBE in VASP, with its vibrations, 3 runs (2 to 4 atoms): 90 to 210 s each on 16 vCPUs (AMD EPYC).", "a reference gas, relaxed in r²SCAN+rVV10 in VASP, with its vibrations, 3 runs (2 to 4 atoms): 550 to 1,448 s each on 16 vCPUs (AMD EPYC).", "single points in r²SCAN and r²SCAN+rVV10 in VASP, with Bader charges by critic2, and r²SCAN's levels on the fine mesh, 10 runs (161 to 163 atoms): 3,279 to 10,522 s each on 32 vCPUs (AMD EPYC, Intel Xeon).", "a PBEsol single point in VASP, on the coarse mesh, 10 runs (161 to 163 atoms): 848 to 1,586 s each on 16 vCPUs (AMD EPYC, Intel Xeon).", "a RPBE single point in VASP, on the coarse mesh, 10 runs (161 to 163 atoms): 1,103 to 1,538 s each on 16 vCPUs (AMD EPYC, Intel Xeon).", "a search for forms and paths with the learned potential PET-OMat-S 1.0, which only proposes structures (163 atoms): 1,979 s on 8 vCPUs (AMD EPYC).", "a search for forms and paths with the learned potential PET-MAD-S 1.6, which only proposes structures (163 atoms): 3,117 s on 8 vCPUs (Intel Xeon).", "the choice of the next runs, with any further paths from the learned potential PET-OMat-S 1.0, 17 runs: 2 to 384 s each on 4 vCPUs (AMD EPYC, Intel Xeon).", "a r²SCAN single point in VASP, to screen a proposed structure, 68 runs (161 to 163 atoms): 647 to 3,482 s each on 16 vCPUs (AMD EPYC, Intel Xeon).", "a r²SCAN relaxation in VASP, with the guest's force constants, 9 runs (162 to 163 atoms): 3,503 to 7,837 s each on 32 vCPUs (AMD EPYC, Intel Xeon).", "a r²SCAN search for a saddle in VASP, with the guest's force constants and a descent to its ends, 6 runs (163 atoms): 5,134 to 17,407 s each on 32 vCPUs (AMD EPYC, Intel Xeon).", "a r²SCAN search for a saddle in VASP, from an elastic band, with the guest's force constants and a descent to its ends (163 atoms): 24,540 s on 32 vCPUs (AMD EPYC).", "PBEsol single points in VASP, with and without spin, 4 runs (162 to 163 atoms): 2,640 to 3,145 s each on 16 vCPUs (AMD EPYC, Intel Xeon).", "a search for single sites' forms with the learned potential PET-MAD-S 1.6, which only proposes structures, 2 runs (161 atoms): 593 to 690 s each on 4 vCPUs (AMD EPYC).", "a search for single sites' forms with the learned potential PET-OMat-S 1.0, which only proposes structures, 2 runs (161 atoms): 375 to 450 s each on 4 vCPUs (AMD EPYC).", "a r²SCAN relaxation in VASP, 2 runs (161 atoms): 1,169 to 3,046 s each on 32 vCPUs (AMD EPYC).", "a search for the guest's forms at a vacancy with the learned potential PET-OMat-S 1.0, which only proposes structures, 4 runs (162 atoms): 171 to 520 s each on 8 vCPUs (AMD EPYC, Intel Xeon).", "a search for the guest's forms at a vacancy with the learned potential PET-MAD-S 1.6, which only proposes structures, 2 runs (162 atoms): 264 to 357 s each on 8 vCPUs (AMD EPYC, Intel Xeon)."]}